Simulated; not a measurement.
{"formula": "Al2AsSe4", "space_group": "P4/nnc", "property": "orbital make-up of the electronic states", "method": {"name": "r²SCAN+rVV10, with Löwdin's projections of the states", "program": "our DFT code", "known_error": "In our tests on 61 crystals, our DFT code and VASP agreed within 0.05 eV on a centre and 1 point on a share nine times in ten, but another choice of orbitals often changes a share by 10 to 60% of itself, and typically moves a centre by 0.1 eV, or by 0.3 for an early metal's d and 0.7 for a metal's p."}, "notes": ["Our DFT code projects the states on free atoms' orbitals, made orthogonal by Löwdin's method, and our own script averages over energy, so counts and shares are approximate.", "A shell's centre is the mean energy of the middle 80% of its filled states, over all its element's atoms, and its marks are the means around their 10% and 90% points. Its count includes its share of the bonds, so a formally empty shell has one too.", "Energies are from the valence-band top, and states are counted down to −17 eV. A shell may have gaps between its marks, so its centre is a mean and needn't be a level. Weight in a distant band can pull a mark far out, and the centre too.", "The shares of the highest filled and the lowest empty state are means over any states that are degenerate with them. Those within 0.3 eV can differ, since a flatter band nearby can outweigh that state.", "The rest of the states lies in shells that aren't named, such as most elements' outer s, or in no orbital, as between the atoms.", "These states are calculated without spin–orbit coupling, which would split Se 4p.", "The remaining notes are on the crystal's structure and ground state.", "The gap in r²SCAN+rVV10 is typically 20 to 30% too narrow, by our tests."], "values": {"filled_shells": {"Al 3p": {"electrons_per_atom": 1.7, "centre_eV": null, "lower_mark_eV": null, "upper_mark_eV": -1.5}, "As 4s": {"electrons_per_atom": 1.9, "centre_eV": -9.73, "lower_mark_eV": -13.3, "upper_mark_eV": -2.4}, "As 4p": {"electrons_per_atom": 2.8, "centre_eV": null, "lower_mark_eV": null, "upper_mark_eV": -1.2}, "Se 4p": {"electrons_per_atom": 4.5, "centre_eV": -2.4, "lower_mark_eV": -5.1, "upper_mark_eV": -0.6}}, "shares_within_0.3_eV_of_the_valence_band_top_percent": {"Se 4p": 76, "As 4s": 9, "As 4p": 9, "Al 3p": 2, "the rest": 3}, "shares_within_0.3_eV_of_the_conduction_band_bottom_percent": {"As 4p": 50, "Se 4p": 26, "Al 3p": 11, "As 4s": 1, "the rest": 12}, "shares_of_the_highest_filled_state_percent": {"Se 4p": 90, "As 4s": 5, "Al 3p": 2, "As 4p": 1, "the rest": 2}, "shares_of_the_lowest_empty_state_percent": {"As 4p": 43, "Se 4p": 25, "Al 3p": 14, "the rest": 17}}, "structure": {"origin_choice": 2, "cell": {"a": 7.473, "c": 12.49}, "sites": [["Al", "4c", 0.25, 0.75, 0.75], ["Al", "4d", 0.25, 0.75, 0], ["As", "4e", 0.25, 0.25, 0.1425], ["Se", "16k", 0.0749, 0.5792, 0.6262]], "relaxed_in": "r²SCAN+rVV10", "starting_structure": "a guess, made by putting other elements into another crystal's structure, and relaxing or resizing it with learned potentials"}, "ground_state": {"method": "r²SCAN+rVV10", "program": "our DFT code", "energy_above_hull_meV_per_atom": 40, "magnetic_order": "none"}, "notes_on_the_results": {"notes": ["Part of Al 3p lies far down, among the s bands, which pull its lower mark down to −13.1 eV, and can pull its centre too, which comes out at −6.09 eV, so neither is given as a value.", "Part of As 4p lies far down, among the s bands, which pull its lower mark down to −8.2 eV, and can pull its centre too, which comes out at −3.23 eV, so neither is given as a value."]}, "run_times": {"this_property": ["Our DFT code, r²SCAN+rVV10 single point with density of states (28 atoms, 48 k-points, 320-point k-mesh for the density of states): 74 s on 16 vCPUs (AMD EPYC)."]}}